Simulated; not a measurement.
{"material": "Ama2 Sr₂GeSe₄(010) on Pnma Sr₃GeO(100)", "family": "junctions of semiconductors and insulators", "design": {"substrate": "Sr3GeO", "film": "Sr2GeSe4", "fit": 1}, "method": "One abrupt interface between two stoichiometric slabs in vacuum, at 0 K, with the film strained to the substrate. Indices are on the axes of each space group's standard setting. Each crystal was relaxed beforehand in r²SCAN+rVV10 in VASP. The learned potential PET-MAD ranked its faces and endings, and with D3 chose the arrangement, and but for magnetic metals and some other magnets set the film's thinning and inner displacements and each slab's far face, which DFT holds as they are. r²SCAN+rVV10 in our DFT code (PAW, 480 eV, dipole correction) relaxed up to 6 Å on each side of the interface, and the same atoms of each slab alone, for up to three pairs of endings. The values are those of the pair with the highest work of separation less the cost of its two cuts, which is the potential's less what the bare slabs gain in DFT. Band edges are those of the unstrained bulk crystals in HSE06, plus any spin–orbit shift from r²SCAN in VASP, lined up by the atoms' potentials in each slab's middle, and followed to the interface along any field there.", "check_against_measurements": {"summary": "The valence offsets were compared with published measurements on 103 pairs, whatever face was measured, and the conduction offsets on 40, many of them derived from measured gaps. They were 0.91 and 0.93 eV off (root mean square). Half of the valence offsets were within 0.38 eV, but 19 missed by over 1 eV, and the worst by 3.9 eV. Sorted afterwards, those with a face that is said to be made neutral by a partly filled plane, or with a warning of a field, did no better than predicting no change, and those with a gap of over 6 eV were about 1.2 eV off. The work and the dipole are unchecked. About a fifth of the library was added after this comparison: most of its magnets, ordered alloys and semimetals, every crystal of over 24 atoms, and those with Pr, Nd or a noble gas.", "properties": {"valence offset": {"bar": "missed, with a mean error in a change of 0.92 eV, against a bar of 0.35 and 1.76 for predicting no change", "least_change_taken_as_resolved": "0.95 eV"}, "conduction offset": {"bar": "missed, with a mean error in a change of 0.70 eV, against a bar of 0.35 and 1.42 for predicting no change", "least_change_taken_as_resolved": "0.95 eV"}}}, "warnings": ["Nothing tests how far the two crystals would react in time, or whether this interface could be grown. Other faces, endings or oxygen contents can give very different values."], "caution": "Some of these results are doubtful; see the notes after them.", "substrate": {"formula": "Sr3GeO", "space_group": "Pnma", "lattice_lengths_A": [7.117, 10.069, 7.128], "face": "(100)", "cells_in_the_ending": 1, "outer_planes_before_relaxing": "Sr, Sr at 0.3 Å, Sr₂Ge₂O₂ at 2.0 Å (the cut goes through a plane of Sr₂, and leaves it partly filled, with Sr)", "on_the_relaxed_bare_face": "each element's outermost atom lies at a depth of 0.0 Å for Sr, 1.3 Å for O and 1.6 Å for Ge", "hse06_gap_eV": 0.66, "r2scan_rvv10_gap_without_spin_orbit_coupling_eV": 0.51, "spin_orbit_coupling_included": true, "bare_ionisation_energy_eV": 1.94, "bare_electron_affinity_eV": 1.28}, "film": {"formula": "Sr2GeSe4", "space_group": "Ama2", "lattice_lengths_A": [10.294, 10.559, 7.439], "face": "(010)", "cells_in_the_ending": 1, "outer_planes_before_relaxing": "Sr, Se₂ at 0.8 Å, SrSe₂ at 2.2 Å, Ge at 2.4 Å (the cut goes through a plane of Sr₂, and leaves it partly filled, with Sr)", "on_the_relaxed_bare_face": "each element's outermost atom lies at a depth of 0.0 Å for Sr, 0.1 Å for Se and 1.8 Å for Ge", "note": "The lattice lengths are the unstrained crystal's, and the bare levels the strained film's.", "hse06_gap_eV": 2.63, "r2scan_rvv10_gap_without_spin_orbit_coupling_eV": 2.13, "spin_orbit_coupling_included": true, "bare_ionisation_energy_eV": 4.79, "bare_electron_affinity_eV": 2.16}, "fit": "1 cell of Sr₂GeSe₄(010) on 1 of Sr₃GeO(100), with [001] along [001], in 71.8 Å² and 126 atoms; the film is strained by −2.2% and −4.2% in the plane and +3.0% along its normal", "values": {"valence_offset_eV": -2.56, "conduction_offset_eV": -0.59, "work_of_separation_J_per_m2": 1.29, "shortest_distance_across_A": 2.5, "interface_dipole_eV": 0.29, "alignment": "staggered (type II), with the lower conduction edge in Sr₂GeSe₄ and the higher valence edge in Sr₃GeO"}, "standard_errors": {"work_of_separation_J_per_m2": 0.05, "valence_offset_eV": 0.21, "conduction_offset_eV": 0.21, "interface_dipole_eV": 0.2}, "definitions": {"valence_offset_eV": "The film's valence edge less the substrate's.", "conduction_offset_eV": "The film's conduction edge less the substrate's.", "work_of_separation_J_per_m2": "The energy to part the interface into two relaxed slabs, with the film still strained.", "shortest_distance_across_A": "The shortest distance between an atom of the substrate and one of the film.", "interface_dipole_eV": "How far joining raises the film's levels against the substrate's, from where a common vacuum level puts them.", "standard_errors": "Rough allowances for tied endings, a field in a slab, charge in r²SCAN's bands or a semimetal's gap on the k-mesh. They aren't statistical, and leave out the method's own error."}, "search": ["the learned potential PET-MAD, with D3's dispersion, relaxed 48 placings of 2 pairs of endings, and has a work of separation of 1.41 J/m² for this one", "Sr₃GeO ends, before relaxing and in one cell of its face, in Sr, Sr at 0.3 Å, Sr₂Ge₂O₂ at 2.0 Å (the cut goes through a plane of Sr₂, and leaves it partly filled, with Sr)", "Sr₂GeSe₄ ends, before relaxing and in one cell of its face, in Sr, Se₂ at 0.8 Å, SrSe₂ at 2.2 Å, Ge at 2.4 Å (the cut goes through a plane of Sr₂, and leaves it partly filled, with Sr)"], "other_endings": ["in the same DFT with Sr₃GeO ending in Sr₂, Sr₂Ge₂O₂ at 1.6 Å, which ranks 0.04 J/m² behind: valence offset −2.47 eV, conduction offset −0.49 eV, dipole +0.34 eV and work of separation 1.20 J/m², with a bare ionisation energy of 1.98 eV for Sr₃GeO and Sr–O nearest across (its joined cell's furthest atom, of Se, moved 2.25 Å; less sure, for charge in r²SCAN's own bands, a rearranged joined cell and the start of a reaction or of mixing)", "another pair of endings ties with the first, in this ranking or in the potential's alone, so its values could have come first"], "bonding": "shortest distance across 2.50 Å (Sr–O, the film's atom first); contacts within 1.17 times their covalent radii and 0.7 Å of both atoms' shortest: Sr–O 1.4 per nm² at 2.50 Å, Se–Ge 1.4 per nm² at 2.53 Å, Se–Sr 13.9 per nm² at 3.03–3.62 Å, Ge–Sr 1.4 per nm² at 3.18 Å", "structure": {"cell_A": [[7.128, 0.0, 0.0], [0.0, 10.069, 0.0], [0.0, 0.0, 60.48]], "symbols": "Sr Sr Ge Sr O O Sr Ge Sr Sr Sr Sr Ge Sr O O Sr Ge Sr Sr Sr Sr Ge Sr O O Sr Ge Sr Sr Sr Sr Ge Sr O O Sr Ge Sr Sr Sr Sr Ge Sr O O Sr Ge Sr Sr Sr Sr Ge Sr O O Sr Ge Sr Sr Sr Sr Ge Sr O O Sr Ge Sr Sr Sr Se Se Sr Se Se Ge Ge Se Se Sr Se Se Sr Sr Se Se Sr Se Se Ge Ge Se Se Sr Se Se Sr Sr Se Se Sr Se Se Ge Ge Se Se Sr Se Se Sr Sr Se Se Sr Se Se Ge Ge Se Se Sr Se Se Sr", "substrate_atoms": 70, "positions_from_the_learned_potential_A": [[6.18, 5.04, 7.25], [1.11, 0.03, 7.3], [0.1, 7.49, 8.77], [3.78, 2.51, 8.46], [3.23, 10.05, 8.55], [4.01, 5.01, 8.48], [3.36, 7.48, 8.44], [0.01, 2.48, 8.8], [5.47, 9.83, 10.06], [5.32, 5.29, 10.48], [1.97, 0.21, 10.64], [1.79, 4.81, 10.31], [3.59, 7.58, 12.05], [6.76, 2.49, 12.11], [7.1, 10.06, 12.17], [0.01, 5.02, 12.18], [0.38, 7.55, 12.18], [3.53, 2.58, 12.23], [5.17, 9.77, 13.76], [5.17, 5.33, 13.76], [1.61, 0.29, 14.1], [1.61, 4.74, 14.1], [7.1, 7.55, 15.59], [3.97, 2.52, 15.66], [3.56, 0.0, 15.71], [3.56, 5.03, 15.71], [3.16, 7.55, 15.75], [0.03, 2.52, 15.82], [5.52, 9.77, 17.31], [5.52, 5.33, 17.31], [1.95, 0.29, 17.66], [1.95, 4.74, 17.66], [3.59, 7.55, 19.15], [6.72, 2.52, 19.22], [0.0, 0.0, 19.26], [0.0, 5.03, 19.26], [0.41, 7.55, 19.31], [3.54, 2.52, 19.38], [5.17, 9.77, 20.87], [5.17, 5.33, 20.87], [1.61, 0.29, 21.21], [1.61, 4.74, 21.21], [7.1, 7.55, 22.71], [3.97, 2.52, 22.78], [3.56, 0.0, 22.82], [3.56, 5.03, 22.82], [3.16, 7.55, 22.87], [0.03, 2.52, 22.94], [5.52, 9.77, 24.43], [5.52, 5.33, 24.43], [1.95, 0.29, 24.77], [1.95, 4.74, 24.77], [3.6, 7.49, 26.2], [6.82, 2.54, 26.4], [0.01, 10.06, 26.33], [0.0, 5.06, 26.36], [0.39, 7.54, 26.31], [3.57, 2.53, 26.36], [5.05, 9.82, 27.86], [5.08, 5.2, 27.98], [1.45, 0.21, 28.46], [1.54, 4.98, 28.47], [6.71, 7.62, 29.41], [3.78, 2.33, 29.79], [3.51, 10.01, 29.63], [3.52, 5.0, 30.15], [3.39, 7.73, 30.25], [7.09, 2.69, 29.85], [6.21, 0.08, 31.77], [1.98, 4.35, 32.1], [4.87, 9.94, 53.23], [3.29, 7.41, 53.1], [5.67, 2.73, 53.09], [1.27, 2.67, 51.67], [0.12, 9.35, 51.52], [0.24, 5.58, 51.63], [1.61, 7.47, 51.49], [4.82, 2.6, 50.86], [3.48, 0.67, 50.74], [3.5, 4.46, 50.5], [5.12, 7.14, 50.5], [2.49, 7.61, 49.28], [6.53, 2.51, 49.22], [1.02, 10.03, 48.41], [1.17, 5.04, 48.39], [6.54, 7.5, 47.67], [2.4, 2.46, 47.56], [5.03, 2.46, 46.33], [3.59, 9.42, 46.07], [3.59, 5.56, 46.07], [4.91, 7.49, 45.98], [1.34, 2.46, 45.43], [0.02, 0.53, 45.33], [0.02, 4.39, 45.34], [1.46, 7.49, 45.08], [5.97, 7.49, 43.85], [2.98, 2.46, 43.74], [4.63, 10.01, 42.99], [4.63, 4.98, 42.98], [2.98, 7.5, 42.23], [5.97, 2.46, 42.12], [1.46, 2.46, 40.9], [0.02, 9.42, 40.64], [0.02, 5.56, 40.64], [1.34, 7.49, 40.55], [4.91, 2.46, 39.99], [3.59, 0.53, 39.9], [3.59, 4.39, 39.9], [5.03, 7.49, 39.64], [2.4, 7.49, 38.42], [6.54, 2.46, 38.3], [0.89, 9.98, 37.72], [1.28, 4.82, 37.65], [6.33, 7.42, 36.82], [2.72, 2.02, 36.67], [5.33, 2.54, 35.43], [4.42, 8.03, 33.24], [3.3, 5.19, 35.24], [5.2, 6.53, 34.94], [1.84, 2.26, 34.44], [0.32, 0.3, 34.58], [6.93, 4.91, 34.39], [1.52, 7.6, 34.49], [0.76, 7.21, 31.61], [4.04, 2.14, 32.79], [5.55, 5.06, 31.56]], "relaxed_positions_A": [[6.18, 5.04, 7.25], [1.11, 0.03, 7.3], [0.1, 7.49, 8.77], [3.78, 2.51, 8.46], [3.23, 10.05, 8.55], [4.01, 5.01, 8.48], [3.36, 7.48, 8.44], [0.01, 2.48, 8.8], [5.47, 9.83, 10.06], [5.32, 5.29, 10.48], [1.97, 0.21, 10.64], [1.79, 4.81, 10.31], [3.59, 7.58, 12.05], [6.76, 2.49, 12.11], [7.1, 10.06, 12.17], [0.01, 5.02, 12.18], [0.38, 7.55, 12.18], [3.53, 2.58, 12.23], [5.17, 9.77, 13.76], [5.17, 5.33, 13.76], [1.61, 0.29, 14.1], [1.61, 4.74, 14.1], [7.1, 7.55, 15.59], [3.97, 2.52, 15.66], [3.56, 0.0, 15.71], [3.56, 5.03, 15.71], [3.16, 7.55, 15.75], [0.03, 2.52, 15.82], [5.52, 9.77, 17.31], [5.52, 5.33, 17.31], [1.95, 0.29, 17.66], [1.95, 4.74, 17.66], [3.59, 7.55, 19.15], [6.72, 2.52, 19.22], [0.0, 0.0, 19.26], [0.0, 5.03, 19.26], [0.41, 7.55, 19.31], [3.54, 2.52, 19.38], [5.17, 9.77, 20.87], [5.17, 5.33, 20.87], [1.61, 0.29, 21.21], [1.61, 4.74, 21.21], [7.1, 7.55, 22.71], [3.97, 2.52, 22.78], [3.56, 0.0, 22.82], [3.56, 5.03, 22.82], [3.16, 7.55, 22.87], [0.03, 2.52, 22.94], [5.52, 9.77, 24.43], [5.52, 5.33, 24.43], [1.95, 0.29, 24.77], [1.95, 4.74, 24.77], [3.59, 7.49, 26.26], [6.82, 2.53, 26.37], [0.01, 10.06, 26.33], [-0.0, 5.05, 26.37], [0.38, 7.55, 26.31], [3.55, 2.53, 26.42], [5.06, 9.85, 27.86], [5.09, 5.16, 27.99], [1.47, 0.2, 28.44], [1.56, 4.96, 28.42], [6.71, 7.58, 29.46], [3.76, 2.34, 29.8], [3.52, 10.02, 29.63], [3.5, 4.98, 30.15], [3.36, 7.72, 30.17], [7.04, 2.7, 29.89], [6.2, 0.03, 31.72], [1.96, 4.37, 32.05], [4.9, 9.93, 53.28], [3.31, 7.41, 53.15], [5.7, 2.72, 53.13], [1.29, 2.66, 51.71], [0.14, 9.35, 51.56], [0.27, 5.58, 51.67], [1.63, 7.47, 51.53], [4.84, 2.6, 50.9], [3.5, 0.67, 50.78], [3.53, 4.45, 50.54], [5.14, 7.13, 50.54], [2.52, 7.61, 49.33], [6.55, 2.51, 49.26], [1.04, 10.03, 48.45], [1.19, 5.04, 48.43], [6.57, 7.49, 47.71], [2.43, 2.46, 47.6], [5.05, 2.45, 46.37], [3.61, 9.42, 46.12], [3.61, 5.56, 46.12], [4.93, 7.49, 46.02], [1.37, 2.46, 45.47], [0.05, 0.52, 45.38], [0.05, 4.39, 45.38], [1.49, 7.49, 45.12], [5.99, 7.49, 43.9], [3.0, 2.46, 43.78], [4.65, 10.01, 43.03], [4.65, 4.98, 43.03], [3.0, 7.49, 42.28], [5.99, 2.46, 42.16], [1.49, 2.45, 40.94], [0.05, 9.42, 40.68], [0.05, 5.56, 40.68], [1.37, 7.49, 40.59], [4.93, 2.46, 40.03], [3.61, 0.52, 39.94], [3.61, 4.39, 39.95], [5.05, 7.49, 39.68], [2.43, 7.49, 38.46], [6.57, 2.46, 38.34], [0.89, 9.97, 37.69], [1.27, 4.84, 37.59], [6.36, 7.43, 36.88], [2.68, 2.06, 36.72], [5.3, 2.53, 35.43], [4.41, 7.98, 33.21], [3.36, 5.21, 35.28], [5.26, 6.54, 34.94], [1.8, 2.28, 34.45], [0.31, 0.31, 34.59], [7.01, 4.86, 34.46], [1.57, 7.6, 34.47], [0.77, 7.26, 31.67], [3.96, 2.12, 32.82], [5.54, 5.12, 31.58]], "largest_force_eV_per_A": 0.023}, "notes_on_the_results": {"warnings": ["Sr₃GeO's bare levels, and so the dipole, are those of its partly filled plane, and may be far from a real surface's. So may the line-up, where the crystals hardly bond.", "Sr₂GeSe₄'s bare levels, and so the dipole, are those of its partly filled plane, and may be far from a real surface's. So may the line-up, where the crystals hardly bond.", "In r²SCAN's narrower gaps the two crystals' bands overlap, so charge that passes between them may make the offsets too small.", "The joined cell has rearranged, moving an atom of Se in Sr₂GeSe₄ by 2.6 Å, and another search could end elsewhere.", "The crystals have begun to react or mix, and the values include that. These atoms have lost at least half of their shortest bonds to their own crystal, and are bonded to the other: 1 Sr of Sr₃GeO (from O to Se) and 1 Se of Sr₂GeSe₄ (from Ge to Ge)."]}, "run_times": ["structure search with the learned potential PET-MAD and D3 (126 atoms): 302 s on 16 vCPUs (AMD EPYC).", "r²SCAN+rVV10 potentials and edges of a bulk crystal in our DFT code, 2 runs (14 to 20 atoms): 9 to 10 s each on 16 vCPUs (AMD EPYC).", "HSE06 band edges of a bulk crystal in our DFT code (20 atoms): 9 s on 60 vCPUs (AMD EPYC).", "HSE06 band edges of a bulk crystal in our DFT code (14 atoms): 34 s on 16 vCPUs (AMD EPYC).", "r²SCAN+rVV10 relaxation of a slab in our DFT code, 5 runs (56 to 126 atoms): 61 to 508 s each on 16 vCPUs (Intel Xeon).", "r²SCAN+rVV10 single point of a slab in our DFT code, 5 runs (56 to 126 atoms): 56 to 340 s each on 16 vCPUs (AMD EPYC, Intel Xeon)."]}